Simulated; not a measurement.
{"series": "Adsorption of Hf(OMe)4 on metals with adsorbed O", "what_changes": "the metal, with its usual cover of O", "about": "These values are gathered from the members' own records, and the series may have further members that aren't given here. A pair of members is compared in the methods that have both. The methods disagree on it if two put it in opposite orders, each by more than any stated margin, and it's otherwise too close to tell if one is within that margin. Signs are counted likewise. A percentage is null where the mean size is within the margin. Agreement between methods doesn't show that they're right.", "quantities": [{"quantity": "adsorption energy, in eV", "methods_and_checks": ["Plane-wave PAW DFT, with one adsorbate in a periodic slab's cell. A learned potential proposed the poses, r²SCAN+rVV10 relaxed the best, and the other functionals took its lowest structure, which they relaxed again on metals and left as it was elsewhere, so another form may be lower in them. Each value is for the lowest structure found in which the adsorbate stays whole, counted from the clean slab and the free adsorbate, and is negative for binding. A member that reacted in every start, or in effect in its lowest structure, is missing. Reactions weren't searched for and no barrier was calculated, so a member with no remark on a lower product may be only metastable too. Members can also differ in their cell, as each one's coverage shows, and unlike surfaces in their slab's thickness and in how fully they're ended."], "members": [{"member": "Mo(110), with half a layer of O in threefold hollows (2×1)", "note": "0.9 per nm²; Hf bonded to the surface's O at 2.20 Å; counted from the monomer, though its vapour can be largely dimers; its class is unchecked against measurements", "r²SCAN+rVV10": -2.85, "rev-vdW-DF2": -2.35, "vdW-DF2": -2.01}, {"member": "Ru(0001), with a quarter layer of O in hcp hollows (2×2)", "note": "1.0 per nm²; Hf bonded to the surface's Ru at 2.79 Å; counted from the monomer, though its vapour can be largely dimers; its class is unchecked against measurements", "r²SCAN+rVV10": -2.9, "rev-vdW-DF2": -2.41, "vdW-DF2": -1.82}, {"member": "W(110), with half a layer of O in threefold hollows (2×1)", "note": "0.9 per nm²; Hf bonded to the surface's O at 2.20 Å; counted from the monomer, though its vapour can be largely dimers; its class is unchecked against measurements", "r²SCAN+rVV10": -2.62, "rev-vdW-DF2": -2.13, "vdW-DF2": -1.64}], "agreement": {"margin": 0.05, "all methods": {"on_each_member's_sign": {"agree": 3, "disagree": 0}, "on_each_pair's_order": {"agree": 2, "disagree": 1}}, "rev-vdW-DF2 against r²SCAN+rVV10": {"on_each_member's_sign": {"agree": 3, "disagree": 0}, "on_each_pair's_order": {"agree": 2, "disagree": 0, "too_close_to_tell": 1}, "mean_difference": 0.493, "mean_absolute_difference_as_percent_of_the_mean_size": 17.7, "mean_absolute_difference_in_changes_between_members_as_percent_of_their_mean_size": 3.6}, "vdW-DF2 against r²SCAN+rVV10": {"on_each_member's_sign": {"agree": 3, "disagree": 0}, "on_each_pair's_order": {"agree": 2, "disagree": 0, "too_close_to_tell": 1}, "mean_difference": 0.967, "mean_absolute_difference_as_percent_of_the_mean_size": 34.6, "mean_absolute_difference_in_changes_between_members_as_percent_of_their_mean_size": 85.7}}}]}